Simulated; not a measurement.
{"formula": "La4O3N", "space_group": "Cmmm", "property": "Bader charges", "method": {"name": "r²SCAN, with Bader's analysis of the density", "program": "our DFT code", "known_error": "In our tests on over 100 crystals, our DFT code's and VASP's mean charges of an element differed by 0.01 e in the median, and by about 0.3 e at most, in perchlorates, where our DFT code's match a calculation with all the electrons."}, "notes": ["A Bader charge is not an oxidation state: in a salt it's usually smaller, and in an alloy it also counts how the atoms share the space.", "Our own script averages the atoms' charges, and gives any maximum of the density on a bond between two like atoms of a non-metal or metalloid to those atoms.", "Electrons between the atoms, as in an electride, count as an atom's unless the density has a maximum there."], "caution": "The crystal's structure or ground state is in some doubt; see the notes after the results.", "structure": {"cell": {"a": 7.335, "b": 10.356, "c": 3.666}, "sites": [["La", "4g", 0.2465, 0, 0], ["La", "4j", 0, 0.2476, 0.5], ["O", "2c", 0.5, 0, 0.5], ["O", "4e", 0.25, 0.25, 0], ["N", "2d", 0, 0, 0.5]], "relaxed_in": "r²SCAN", "starting_structure": "a guess, made by putting other elements into another crystal's structure, and relaxing or resizing it with learned potentials"}, "values": {"mean_charges_e": {"La": 1.58, "O": -1.48, "N": -1.88}, "mean_basin_volumes_Å3": {"La": 20.7, "O": 13.6, "N": 15.5}}, "ground_state": {"method": "r²SCAN", "program": "our DFT code", "energy_above_hull_meV_per_atom": 3, "magnetic_order": "none"}, "notes_on_the_results": {"notes": ["The remaining notes are on the crystal's structure and ground state.", "Learned potentials relaxed some other structures of this formula and put them higher, and DFT didn't calculate them, so one may still be lower."]}, "run_times": {"this_property": ["Our DFT code, r²SCAN single point with Bader charges (8 atoms, 600 k-points): 22 s on 4 vCPUs (AMD EPYC)."]}}